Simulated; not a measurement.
{"property": "energy of slip along a plane", "host": "PtAl2", "host_structure": "fluorite-type", "slip": "slip by [1 0 0] on (0 0 1)", "series": ["The slip by [1 0 0] on (0 0 1) in fluorite-type crystals", "Slip in fluorite-type PtAl2"], "definition": "It's the generalised stacking-fault energy: the excess over the perfect crystal, for each unit of area, as the crystal above a plane slips on that below. Its highest value is the unstable fault energy, and isn't a dislocation's Peierls barrier. On the straight path the atoms and the cell relax only along the normal. Its second half mirrors its first. No atom relaxes along the vector, and the plane keeps its smallest cell, so a lower route may exist. Where the plane has unlike gaps between its layers of atoms, the curve is for one of them, which the structure shows.", "method": "r²SCAN, with plane waves and PAW, in a leaning periodic cell of 21 atoms with no vacuum, and one slip plane in its 21 Å. The learned potential PET-MAD mapped 187 shifts, up to 2.1 Å to either side of the straight path. It found no route over 4% lower, and r²SCAN's top fell by under 2% when it was shaken and freed sideways. The plane waves faded out smoothly about a cutoff of 570 eV, with Gaussian smearing of 0.2 eV, and energies are taken to zero width. It was relaxed on 8×8×2 k-points, and its energy is on 14×14×2. The DFT code's search for lower electronic states ran on each final structure, and included magnetic ones. PBEsol, RPBE and LDA repeated the highest points as single points on r²SCAN's structures, at 330, 330 and 330 eV. The structures were scaled by 0.999 for PBEsol, 1.013 for RPBE and 0.991 for LDA, which brings the pure host to that functional's own volume. There is no spin–orbit coupling, and no vibration or temperature. Neighbours are listed out to 3.12 Å, or to 1.22 times the nearest one's distance if that is more.", "known_errors": "The energy of slip hasn't been checked against measurements. Cells half as long again moved six curves' tops by 0.3% on average. A search on a wider grid, with about four times the points, found no lower unbroken path for any of 20 curves drawn at random.", "geometry_r2SCAN": {"vector_in_the_printed_cells_ang": [4.176, 4.176, 0.0], "its_length_ang": 5.906, "gap_between_the_atomic_planes_ang": 1.476}, "straight_path": {"highest_energy_mJ_per_m2": {"r2SCAN": 1301, "PBEsol": 1262, "RPBE": 1128, "LDA": 1303}, "its_share_of_the_vector": 0.29, "steepest_slope_r2SCAN_GPa": 13.23, "curve_r2SCAN": {"share_of_the_vector": [0.062, 0.125, 0.188, 0.25, 0.29, 0.312, 0.375, 0.438, 0.5], "energy_mJ_per_m2": [790, 1127, 1277, 1301, 1291, 1123, 753, 510], "restoring_stress_GPa": [12.96, 11.59, 6.68, 2.04, -0.06, -1.66, -7.66, -10.74, 0.0], "expansion_along_the_normal_ang": [0.06, 0.19, 0.29, 0.31, 0.3, 0.29, 0.2, 0.1, 0.06], "shortest_distance_across_the_plane_ang": ["Pt–Al 2.44", "Pt–Al 2.43", "Pt–Al 2.45", "Pt–Al 2.45", "Pt–Al 2.45", "Pt–Al 2.44", "Pt–Al 2.43", "Pt–Al 2.44", "Pt–Al 2.56"]}, "at_the_highest_point_r2SCAN": {"on_the_coarser_mesh_mJ_per_m2": 1271, "nearest_inequivalent_atoms": [{"element": "Pt", "height_ang": -3.82, "neighbours_ang": "4 Al at 2.554, 4 Al at 2.561", "bader_charge_e": -4.0}, {"element": "Al", "height_ang": -2.35, "neighbours_ang": "2 Pt at 2.502, 2 Pt at 2.554, 5 Al at 2.953", "bader_charge_e": 2.05}, {"element": "Pt", "height_ang": -0.97, "neighbours_ang": "2 Al at 2.446, 4 Al at 2.502", "bader_charge_e": -3.3}, {"element": "Al", "height_ang": 0.97, "neighbours_ang": "1 Pt at 2.446, 2 Pt at 2.486, 1 Al at 2.891, 4 Al at 2.953", "bader_charge_e": 1.79}, {"element": "Pt", "height_ang": 2.32, "neighbours_ang": "4 Al at 2.486, 4 Al at 2.596", "bader_charge_e": -4.36}, {"element": "Al", "height_ang": 3.86, "neighbours_ang": "2 Pt at 2.557, 2 Pt at 2.596, 1 Al at 2.891, 5 Al at 2.953", "bader_charge_e": 2.02}], "cell_ang": [[4.176, 0.0, 0.0], [0.0, 4.176, 0.0], [-0.877, -0.877, 20.974]], "atoms_ang": ["Al 0.000 2.088 0.760", "Al 2.088 0.000 0.760", "Pt 2.088 2.088 2.239", "Al 2.088 0.000 3.714", "Al 0.000 2.088 3.714", "Pt 0.000 0.000 5.198", "Al 0.000 2.088 6.668", "Al 2.088 0.000 6.668", "Pt 2.088 2.088 8.046", "Al 3.299 1.211 9.982", "Al 1.211 3.299 9.982", "Pt 1.211 1.211 11.331", "Al 1.211 3.299 12.873", "Al 3.299 1.211 12.873", "Pt 3.299 3.299 14.349", "Al 3.299 1.211 15.828", "Al 1.211 3.299 15.828", "Pt 1.211 1.211 17.312", "Al 1.211 3.299 18.782", "Al 3.299 1.211 18.782", "Pt 3.299 3.299 20.256"]}}, "perfect_crystal_r2SCAN": {"space_group": "Fm-3m (225)", "unstrained_cell_to_which_the_indices_refer": {"a_ang": 5.906, "b_ang": 5.906, "c_ang": 5.906, "alpha": 90.0, "beta": 90.0, "gamma": 90.0}, "bulk_modulus_at_fixed_shape_and_sites_GPa": 141, "atoms": [{"element": "Al", "neighbours_ang": "4 Pt at 2.557, 6 Al at 2.953", "bader_charge_e": 2.01}, {"element": "Pt", "neighbours_ang": "8 Al at 2.557", "bader_charge_e": -4.03}]}, "run_times": ["r²SCAN relaxation of the perfect crystal, in the DFT code (3 atoms): 20 s on 8 vCPUs (AMD EPYC).", "a search of paths of slip on the learned potential PET-MAD (12 atoms): 29 s on 16 vCPUs (Intel Xeon).", "r²SCAN single points of the perfect crystal, in the DFT code (21 atoms): 168 s on 8 vCPUs (AMD EPYC).", "r²SCAN relaxations and single points along a slip, in the DFT code, 3 runs (21 atoms): 126 to 1,189 s each on 16 vCPUs (AMD EPYC).", "PBEsol search for the perfect crystal's volume, in the DFT code (3 atoms): 5 s on 8 vCPUs (AMD EPYC).", "PBEsol single points on r²SCAN's structures, in the DFT code (21 atoms): 46 s on 16 vCPUs (AMD EPYC).", "RPBE search for the perfect crystal's volume, in the DFT code (3 atoms): 7 s on 8 vCPUs (AMD EPYC).", "RPBE single points on r²SCAN's structures, in the DFT code (21 atoms): 37 s on 16 vCPUs (AMD EPYC).", "LDA search for the perfect crystal's volume, in the DFT code (3 atoms): 5 s on 8 vCPUs (AMD EPYC).", "LDA single points on r²SCAN's structures, in the DFT code (21 atoms): 42 s on 16 vCPUs (AMD EPYC)."]}